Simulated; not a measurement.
{"formula": "CuTa4S8", "space_group": "P-1", "property": "plasma frequency and Fermi velocity", "method": {"name": "r²SCAN+rVV10", "program": "The DFT code and BoltzTraP2 26.3.1", "known_error": "In our tests on 28 metals, its plasma frequencies missed the measured ones by 13% in the median and were mostly too high, most of all in the magnets Fe and FeSn, at 1.7 and 2.6 times the measured."}, "notes": ["BoltzTraP2 interpolated the bands from 1711 irreducible k-points. The sums over the Fermi surface are at 300 K, without spin–orbit coupling. The plasma frequency is Drude's, unscreened. All electrons are taken to have one mean free path λ, which isn't calculated. Correlations that make electrons heavier are left out."], "values": {"plasma_frequency_eV": 2.29, "rms_fermi_velocity_1e5_m_per_s": 3.01, "resistivity_times_mean_free_path_1e-16_ohm_m2": 29.0, "lowest_plasma_frequency_eV": 0.72, "highest_plasma_frequency_eV": 3.27, "resistivity_times_mean_free_path_along_best_axis_1e-16_ohm_m2": 14.2, "resistivity_times_mean_free_path_along_worst_axis_1e-16_ohm_m2": 275}, "structure": {"cell": {"a": 5.771, "b": 6.672, "c": 12.645, "alpha": 97.56, "beta": 94.48, "gamma": 90}, "sites": [["Cu", "2i", 0.1706, 0.2591, 0.0362], ["Ta", "2i", 0.216, 0.3146, 0.2589], ["Ta", "2i", 0.2173, 0.8149, 0.2597], ["Ta", "2i", 0.3, 0.4394, 0.7408], ["Ta", "2i", 0.2999, 0.9312, 0.7409], ["S", "2i", 0.0999, 0.655, 0.6191], ["S", "2i", 0.1038, 0.1555, 0.6216], ["S", "2i", 0.1434, 0.2155, 0.8621], ["S", "2i", 0.1502, 0.7165, 0.8662], ["S", "2i", 0.3553, 0.027, 0.1309], ["S", "2i", 0.3553, 0.5384, 0.1309], ["S", "2i", 0.3944, 0.0963, 0.3837], ["S", "2i", 0.3944, 0.5951, 0.3836]], "relaxed_in": "r²SCAN+rVV10", "starting_structure": "a guess, made by putting other elements into another crystal's structure, and relaxing or resizing it with learned potentials"}, "ground_state": {"method": "r²SCAN+rVV10", "program": "dft", "energy_above_hull_meV_per_atom": 0, "magnetic_order": "none"}, "notes_on_the_results": {"notes": ["The plasma frequency is 3.27 eV along a, 2.11 along b and 0.72 normal to the ab plane, with a root mean square of 2.29. On their own k-mesh, these sums have 0.41 states per eV and atom at the Fermi level.", "The resistivity times λ is 14.2 × 10⁻¹⁶ Ω m² along a, 33.9 along b and 275 normal to the ab plane, with a harmonic mean of 29.0."]}, "run_times": {"this_property": ["r²SCAN+rVV10 single point with band energies, 8 runs (26 atoms, 108 k-points): from 26 s (bands at 74 k-points) to 4.7 min (bands at 856 k-points) on 16 vCPUs, summing to 13 min.", "BoltzTraP2, band interpolation and Boltzmann transport, 4 runs (26 atoms, 8 bands): from 2 s (74 irreducible k-points) to 10 s (1,711 irreducible k-points) on 4 vCPUs (Intel Xeon), summing to 17 s.", "Together these used 3.4 vCPU-hours."]}}